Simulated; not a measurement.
{"property": "segregation of a dopant, solute or vacancy to a planar fault", "host": "BP", "host_structure": "zinc-blende", "fault": "coherent twin boundary on (1 1 1)", "guest": "As on a site of P, neutral", "series": ["Guests on sites of P at the coherent twin boundary on (1 1 1) in zinc-blende BP"], "definition": "A segregation energy is that of the cell with the guest at a site, less that with it at the reference, 8.8 Å from the fault's middle. A negative one means that the fault binds the guest. The twin is a rotated one, which keeps the crystal's polarity. The record is for this charge alone, which needn't be the stable one.", "method": "r²SCAN in VASP 6.6.1, with plane waves and PAW, in a fixed periodic cell of 336 sites, in which the faults lie 18 Å apart and the guest 11.1 Å from its images. The learned potential PET-MAD, which knows no charge, relaxed 24 starts, with the guest or its neighbours pushed off each site. r²SCAN relaxed every atom, from each ideal site, shaken and without symmetry. It took the PAW files P, B and As, and our own optimiser moved the atoms. Any Bader charges are critic2's, on VASP's grid, and any moments are within the PAW spheres. The plane waves had a cutoff of 400 eV, with Gaussian smearing of 0.01 eV, and energies are taken to zero width. The k-mesh was 2×2×1, shifted off Γ. Each final structure was run with and without spin, unless it had closed shells and a gap of over 0.4 eV, and the lower state kept. HSE06 and PBEsol repeated the main sites as single points on r²SCAN's structures, at 400 and 400 eV. The structures were scaled by 0.998 for PBEsol, which brings the pure host to that functional's own volume. HSE06 began from r²SCAN's spin, at the one k-point (¼, ¼, ¼) and with a coarser grid for the orbitals, and its energies add r²SCAN's change from those to its own mesh and grid. There is no spin–orbit coupling, and no vibration or temperature. Neighbours are listed out to 2.39 Å, or to 1.22 times the nearest one's distance if that is more. The clean fault's and the perfect crystal's values are from smaller cells, with their own meshes and cutoffs.", "known_errors": "No segregation energy has been checked against a measurement. Wider or longer cells moved ten guests' energies by 0.003 eV (3%) on average, and at most by 0.019. A search with about three times the starts, and harder shakes, changed one of 32 cases drawn at random by over 0.01 eV: an interstitial H, by 0.08. None of those guests had a lone pair. Any checks and tests that are quoted were made in another program, our DFT code, on like cells. On 33 cases in semiconductors, the two programs' segregation energies differed on average by 0.005 eV (2%) in r²SCAN and 0.004 (2%) in HSE06, and at most by 0.04 of 1.5 eV.", "segregation_energy_on_the_site_nearest_the_fault's_middle_eV": {"r2SCAN": -0.048, "HSE06": -0.045, "PBEsol": -0.046}, "agreement": "The methods agree on the sign. They span 0.003, or 6% of their mean size.", "sites": [{"height_ang": 0.99, "segregation_energy_eV": {"r2SCAN": -0.048, "HSE06": -0.045, "PBEsol": -0.046}, "r2SCAN": {"without_the_guest": {"stacking": "hexagonal", "neighbours_ang": "3 B at 1.964, 1 B at 1.986"}, "neighbours_ang": "3 B at 2.041, 1 B at 2.060", "move_off_the_site_ang": 0.0, "gap_on_a_mesh_that_misses_the_band_edges_eV": 1.78}}, {"height_ang": -1.65, "segregation_energy_eV": {"r2SCAN": -0.002, "HSE06": -0.002, "PBEsol": -0.001}, "r2SCAN": {"without_the_guest": {"stacking": "cubic", "neighbours_ang": "4 B at 1.963"}, "neighbours_ang": "4 B at 2.039", "move_off_the_site_ang": 0.0, "bader_charge_e": -0.2, "gap_on_a_mesh_that_misses_the_band_edges_eV": 1.78}}, {"height_ang": 3.61, "segregation_energy_eV": {"r2SCAN": 0.003}, "r2SCAN": {"without_the_guest": {"stacking": "cubic", "neighbours_ang": "4 B at 1.961"}, "neighbours_ang": "4 B at 2.038", "move_off_the_site_ang": 0.0, "bader_charge_e": -0.2, "gap_on_a_mesh_that_misses_the_band_edges_eV": 1.79}}, {"height_ang": -4.26, "segregation_energy_eV": {"r2SCAN": 0.001}, "r2SCAN": {"without_the_guest": {"stacking": "cubic", "neighbours_ang": "4 B at 1.962"}, "neighbours_ang": "4 B at 2.038", "move_off_the_site_ang": 0.0, "bader_charge_e": -0.2, "gap_on_a_mesh_that_misses_the_band_edges_eV": 1.78}}, {"height_ang": -6.88, "segregation_energy_eV": {"r2SCAN": 0.0}, "r2SCAN": {"without_the_guest": {"stacking": "cubic", "neighbours_ang": "4 B at 1.962"}, "neighbours_ang": "4 B at 2.039", "move_off_the_site_ang": 0.0, "bader_charge_e": -0.2, "gap_on_a_mesh_that_misses_the_band_edges_eV": 1.78}}, {"height_ang": 8.84, "role": "the reference", "stands_at_eV": 0.0, "r2SCAN": {"without_the_guest": {"stacking": "cubic", "neighbours_ang": "4 B at 1.962"}, "neighbours_ang": "4 B at 2.038", "move_off_the_site_ang": 0.0, "bader_charge_e": -0.2, "gap_on_a_mesh_that_misses_the_band_edges_eV": 1.79}}], "change_in_the_fault's_energy_for_each_percent_of_those_sites_mJ_per_m2": {"about": "It's an estimate for dilute guests spread at random, with no segregation. One part sums the energies on the 4 atomic planes of P nearest the fault, and is uncertain by about 0.4, from the reference alone. The other is from the fault's own stress, as each per cent changes the lattice by +0.055%, taken as alike along all axes.", "r2SCAN": -0.1, "its_parts": {"from_the_sites": -0.8, "from_the_lattice": 0.8}}, "relaxation_volume_at_the_reference_from_the_cell's_pressure_r2SCAN_ang3": 3.8, "clean_fault_r2SCAN": {"energy_mJ_per_m2": 18.8, "expansion_along_the_normal_ang": 0.023, "volume_for_each_site_ang3": 11.65}, "perfect_crystal_r2SCAN": {"space_group": "F-43m (216)", "unstrained_cell_to_which_the_indices_refer": {"a_ang": 4.532, "b_ang": 4.532, "c_ang": 4.532, "alpha": 90.0, "beta": 90.0, "gamma": 90.0}, "bulk_modulus_at_fixed_shape_and_sites_GPa": 170, "unstrained_gap_on_its_own_denser_mesh_eV": 1.44}, "structures_r2SCAN": {"about": "The atoms are those nearest the guest, in Å from it, with z along the fault's normal.", "cell_ang": [[9.614, -5.551, 0.0], [0.0, 11.101, 0.0], [0.0, 0.0, 36.678]], "at_a_height_of_0.99_ang": ["As 0.000 0.000 0.000", "B 1.664 0.961 0.687", "B 0.000 -1.922 0.687", "B -1.665 0.961 0.687", "B 0.000 -0.002 -2.060", "P 1.615 2.786 0.006", "P 3.221 0.005 0.007", "P -1.606 -2.792 0.006", "P 1.606 -2.792 0.006", "P -3.221 0.005 0.006", "P -1.615 2.786 0.006", "P 1.613 0.932 2.634", "P 0.000 -1.862 2.634", "P -1.613 0.932 2.634", "P 1.608 0.926 -2.654", "P -1.607 0.926 -2.654", "P 0.000 -1.859 -2.654"], "at_the_reference": ["As 0.000 0.000 0.000", "B 1.664 0.961 0.680", "B 0.000 -1.921 0.680", "B -1.664 0.961 0.680", "B 0.000 0.000 -2.040", "P 1.614 2.786 0.002", "P 3.220 0.004 0.002", "P -1.606 -2.791 0.002", "P 1.606 -2.791 0.002", "P -3.220 0.004 0.002", "P -1.614 2.786 0.002", "P 1.614 0.932 2.629", "P 0.000 -1.864 2.629", "P 0.000 1.856 -2.634", "P -1.613 0.932 2.629", "P -1.608 -0.928 -2.634", "P 1.607 -0.928 -2.635"]}, "run_times": ["r²SCAN relaxation of the perfect crystal, in VASP (2 atoms): 55 s on 16 vCPUs (Intel Xeon).", "r²SCAN relaxation of a fault, with single points of it and of the perfect crystal, in VASP (28 atoms): 239 s on 32 vCPUs (AMD EPYC).", "a search of a guest's sites and forms on the learned potential PET-MAD (336 atoms): 248 s on 16 vCPUs (AMD EPYC).", "r²SCAN runs of the wide cell without a guest, in VASP, 2 runs (336 atoms): 1,247 to 25,003 s each on 32 vCPUs (AMD EPYC).", "r²SCAN relaxation and single point of a guest at one site, in VASP, 6 runs (336 atoms): 2,104 to 5,345 s each on 32 vCPUs (AMD EPYC, Intel Xeon).", "HSE06 single points on r²SCAN's structures, in VASP, 3 runs (336 atoms): 3,180 to 4,193 s each on 32 vCPUs (AMD EPYC).", "PBEsol search for the perfect crystal's volume, in VASP (2 atoms): 14 s on 16 vCPUs (AMD EPYC).", "PBEsol single points on r²SCAN's structures, in VASP, 3 runs (336 atoms): 495 to 590 s each on 32 vCPUs (AMD EPYC)."]}